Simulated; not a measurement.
{"formula": "Fr8Br3Cl5", "space_group": "R-3m", "property": "Bader charges", "method": {"name": "r²SCAN+rVV10, with Bader's analysis of the density", "program": "our DFT code", "known_error": "In our tests on over 100 crystals, our DFT code's and VASP's mean charges of an element differed by 0.01 e in the median, and by about 0.3 e at most, in perchlorates, where our DFT code's match a calculation with all the electrons."}, "notes": ["A Bader charge is not an oxidation state: in a salt it's usually smaller, and in an alloy it also counts how the atoms share the space.", "Our own script averages the atoms' charges, and gives any maximum of the density on a bond between two like atoms of a non-metal or metalloid to those atoms.", "The values leave out spin–orbit coupling.", "The remaining notes are on the crystal's structure and ground state.", "Nearly all the compounds of Fr from which the hull is built are copies of like elements' compounds, so a missing competing phase is likelier than usual.", "The gap of a halide in r²SCAN+rVV10 is typically 25 to 35% too narrow, by our tests.", "With spin–orbit coupling a gap in r²SCAN+rVV10 is usually too narrow, so it needn't be nearer the real one than the gap without."], "values": {"mean_charges_e": {"Fr": 0.86, "Br": -0.84, "Cl": -0.87}, "mean_basin_volumes_Å3": {"Fr": 45.6, "Br": 47.5, "Cl": 40.1}}, "structure": {"cell": {"a": 10.152, "c": 24.895}, "sites": [["Fr", "6c", 0, 0, 0.2544], ["Fr", "18h", 0.1638, 0.8362, 0.5862], ["Br", "9d", 0.5, 0, 0.5], ["Cl", "3a", 0, 0, 0], ["Cl", "3b", 0, 0, 0.5], ["Cl", "9e", 0.5, 0, 0]], "relaxed_in": "r²SCAN+rVV10", "starting_structure": "a guess, made by putting other elements into another crystal's structure, with its cell estimated from like compounds, by learned potentials and a fit to DFT's volumes"}, "ground_state": {"method": "r²SCAN+rVV10", "program": "our DFT code", "energy_above_hull_meV_per_atom": 53, "magnetic_order": "none"}, "notes_on_the_results": {"notes": ["The basins leave out 4% of the cell, where the density is under 0.001 electrons per bohr³."]}, "run_times": {"this_property": ["Our DFT code, r²SCAN+rVV10 single point with Bader charges (16 atoms, 4×4×4 k-mesh): 24 s on 16 vCPUs (Intel Xeon)."]}}